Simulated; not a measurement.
{"material": "R-3m CuRhO₂(10-14) on Cmcm CaSO₄(100)", "family": "junctions of semiconductors and insulators", "design": {"substrate": "CaSO4", "film": "CuRhO2", "fit": 1}, "method": "One abrupt interface between two stoichiometric slabs in vacuum, at 0 K, with the film strained to the substrate. Indices are on the axes of each space group's standard setting. Each crystal was relaxed beforehand in r²SCAN+rVV10 in VASP. The learned potential PET-MAD ranked its faces and endings, and with D3 chose the arrangement, and but for magnetic metals and some other magnets set the film's thinning and inner displacements and each slab's far face, which DFT holds as they are. r²SCAN+rVV10 in our DFT code (PAW, 480 eV, dipole correction) relaxed up to 6 Å on each side of the interface, and the same atoms of each slab alone, for up to three pairs of endings. The values are those of the pair with the highest work of separation less the cost of its two cuts, which is the potential's less what the bare slabs gain in DFT. Band edges are those of the unstrained bulk crystals in HSE06, plus any spin–orbit shift from r²SCAN in VASP, lined up by the atoms' potentials in each slab's middle, and followed to the interface along any field there.", "check_against_measurements": {"summary": "The valence offsets were compared with published measurements on 103 pairs, whatever face was measured, and the conduction offsets on 40, many of them derived from measured gaps. They were 0.91 and 0.93 eV off (root mean square). Half of the valence offsets were within 0.38 eV, but 19 missed by over 1 eV, and the worst by 3.9 eV. Sorted afterwards, those with a face that is said to be made neutral by a partly filled plane, or with a warning of a field, did no better than predicting no change, and those with a gap of over 6 eV were about 1.2 eV off. The work and the dipole are unchecked. About a fifth of the library was added after this comparison: most of its magnets, ordered alloys and semimetals, every crystal of over 24 atoms, and those with Pr, Nd or a noble gas.", "properties": {"valence offset": {"bar": "missed, with a mean error in a change of 0.92 eV, against a bar of 0.35 and 1.76 for predicting no change", "least_change_taken_as_resolved": "0.95 eV"}, "conduction offset": {"bar": "missed, with a mean error in a change of 0.70 eV, against a bar of 0.35 and 1.42 for predicting no change", "least_change_taken_as_resolved": "0.95 eV"}}}, "known_limit": "Our DFT code often warns that a k-mesh, which is shifted off Γ, lacks the crystal's symmetry. For 107 bulk crystals with that warning, the HSE06 gaps were within 0.1 eV of VASP's. Its effect on the slabs is untested.", "warnings": ["Nothing tests whether the two crystals would react, or whether this interface could be grown. Other faces, endings or oxygen contents can give very different values."], "caution": "Some of these results are doubtful; see the notes after them.", "substrate": {"formula": "CaSO4", "space_group": "Cmcm", "lattice_lengths_A": [6.945, 6.18, 6.971], "face": "(100)", "cells_in_the_ending": 1, "outer_planes_before_relaxing": "O₂, Ca₂S₂O₄ at 1.2 Å, O₂ at 2.4 Å", "hse06_gap_eV": 8.22, "r2scan_rvv10_gap_without_spin_orbit_coupling_eV": 6.95, "spin_orbit_coupling_included": false, "bare_ionisation_energy_eV": 8.86, "bare_electron_affinity_eV": 0.64}, "film": {"formula": "CuRhO2", "space_group": "R-3m", "lattice_lengths_A": [3.072, 3.072, 17.074], "face": "(10-14)", "cells_in_the_ending": 1, "outer_planes_before_relaxing": "O, CuRh at 1.3 Å, O at 2.3 Å, O at 2.6 Å", "note": "The lattice lengths are the unstrained crystal's, and the bare levels the strained film's.", "hse06_gap_eV": 2.29, "r2scan_rvv10_gap_without_spin_orbit_coupling_eV": 1.0, "spin_orbit_coupling_included": true, "bare_ionisation_energy_eV": 6.78, "bare_electron_affinity_eV": 4.49}, "fit": "2 cells of CuRhO₂(10-14) on 1 of CaSO₄(100), with [1-210] along [010], in 43.1 Å² and 152 atoms; the film is strained by +4.0% and +0.6% in the plane and −3.7% along its normal", "values": {"valence_offset_eV": 2.39, "conduction_offset_eV": -3.54, "work_of_separation_J_per_m2": 0.41, "shortest_distance_across_A": 2.28, "interface_dipole_eV": 0.3, "alignment": "straddling (type I), with the lower conduction edge in CuRhO₂ and the higher valence edge in CuRhO₂"}, "standard_errors": {}, "definitions": {"valence_offset_eV": "The film's valence edge less the substrate's.", "conduction_offset_eV": "The film's conduction edge less the substrate's.", "work_of_separation_J_per_m2": "The energy to part the interface into two relaxed slabs, with the film still strained.", "shortest_distance_across_A": "The shortest distance between an atom of the substrate and one of the film.", "interface_dipole_eV": "How far joining raises the film's levels against the substrate's, from where a common vacuum level puts them."}, "search": ["the learned potential PET-MAD, with D3's dispersion, relaxed 32 placings, and has a work of separation of 0.39 J/m² for this one", "CaSO₄ ends, before relaxing and in one cell of its face, in O₂, Ca₂S₂O₄ at 1.2 Å, O₂ at 2.4 Å", "CuRhO₂ ends, before relaxing and in one cell of its face, in O, CuRh at 1.3 Å, O at 2.3 Å, O at 2.6 Å"], "other_endings": [], "bonding": "shortest distance across 2.28 Å (Cu–O, the film's atom first); contacts within 1.17 times their covalent radii and 0.7 Å of both atoms' shortest: Cu–O 2.3 per nm² at 2.28 Å, Cu–Ca 2.3 per nm² at 3.37 Å", "structure": {"cell_A": [[6.18, 0.0, 0.0], [0.0, 6.971, 0.0], [0.0, 0.0, 56.0]], "symbols": "O O Ca Ca S S O O O O O O O O Ca Ca S S O O O O O O O O Ca Ca S S O O O O O O O O Ca Ca S S O O O O O O O O Ca Ca S S O O O O O O O O Ca Ca S S O O O O O O O Cu Rh O O Cu Rh O O Cu Rh O O Cu Rh O O Cu Rh O O Cu Rh O O Cu Rh O O Cu Rh O O Cu Rh O O Cu Rh O O Cu Rh O O Cu Rh O O Cu Rh O O Cu Rh O O Cu Rh O O Cu Rh O O Cu Rh O O Cu Rh O O Cu Rh O O Cu Rh O", "substrate_atoms": 72, "positions_from_the_learned_potential_A": [[0.05, 5.23, 6.86], [6.13, 1.75, 6.86], [4.07, 1.74, 8.1], [2.11, 5.23, 8.1], [0.93, 1.75, 7.93], [5.25, 5.23, 7.93], [4.33, 4.06, 7.87], [1.85, 2.92, 7.87], [1.85, 0.57, 7.87], [4.33, 6.4, 7.87], [0.19, 1.74, 9.22], [6.0, 5.23, 9.22], [3.03, 5.23, 10.31], [3.15, 1.74, 10.31], [0.92, 1.74, 11.48], [5.26, 5.23, 11.49], [4.03, 1.74, 11.5], [2.15, 5.23, 11.5], [1.27, 4.05, 11.49], [4.91, 2.93, 11.49], [4.91, 0.56, 11.49], [1.27, 6.41, 11.49], [3.16, 1.74, 12.69], [3.02, 5.23, 12.69], [6.11, 5.23, 13.79], [0.07, 1.74, 13.79], [4.01, 1.74, 14.98], [2.17, 5.23, 14.98], [0.94, 1.74, 14.98], [5.24, 5.23, 14.98], [4.36, 4.05, 14.98], [1.82, 2.92, 14.98], [1.82, 0.56, 14.98], [4.36, 6.41, 14.98], [0.07, 1.74, 16.17], [6.11, 5.23, 16.17], [3.02, 5.23, 17.26], [3.16, 1.74, 17.26], [0.92, 1.74, 18.45], [5.26, 5.23, 18.45], [4.03, 1.74, 18.45], [2.15, 5.23, 18.45], [1.27, 4.05, 18.45], [4.91, 2.92, 18.45], [4.91, 0.56, 18.45], [1.27, 6.41, 18.45], [3.16, 1.74, 19.64], [3.02, 5.23, 19.64], [6.11, 5.23, 20.74], [0.07, 1.74, 20.74], [4.02, 1.74, 21.89], [2.18, 5.23, 21.94], [0.94, 1.73, 21.92], [5.25, 5.24, 21.93], [4.37, 4.05, 21.97], [1.83, 2.92, 21.94], [1.83, 0.55, 21.9], [4.36, 6.41, 21.93], [0.08, 1.71, 23.12], [6.14, 5.25, 23.12], [2.96, 5.34, 24.25], [3.23, 1.58, 24.15], [0.96, 1.69, 25.39], [5.22, 5.11, 25.32], [4.04, 1.59, 25.39], [2.15, 5.18, 25.49], [1.29, 3.99, 25.36], [4.9, 2.8, 25.42], [4.99, 0.46, 25.46], [1.2, 6.31, 25.66], [3.07, 1.51, 26.5], [3.1, 5.1, 26.6], [6.03, 5.43, 49.14], [1.4, 0.6, 47.57], [1.4, 5.22, 48.06], [1.39, 2.37, 47.19], [2.94, 4.7, 46.79], [6.03, 6.32, 45.9], [6.03, 2.87, 46.01], [6.03, 1.02, 45.07], [1.39, 3.28, 44.69], [1.4, 4.9, 43.8], [1.39, 1.42, 43.81], [1.39, 6.53, 42.92], [2.94, 1.82, 42.52], [6.03, 3.44, 41.63], [6.03, 6.93, 41.63], [6.03, 5.07, 40.75], [1.39, 0.36, 40.35], [1.4, 1.98, 39.45], [1.39, 5.47, 39.46], [1.39, 3.6, 38.57], [2.94, 5.86, 38.17], [6.03, 0.51, 37.28], [6.03, 4.0, 37.28], [6.03, 2.14, 36.4], [1.39, 4.4, 36.0], [1.4, 6.02, 35.11], [1.39, 2.54, 35.11], [1.39, 0.68, 34.22], [2.94, 2.94, 33.82], [6.03, 4.55, 32.9], [6.03, 1.06, 32.94], [6.03, 6.18, 32.03], [1.4, 1.45, 31.68], [1.44, 3.19, 30.99], [1.39, 6.59, 30.7], [1.3, 4.77, 29.96], [2.95, 0.07, 29.5], [0.54, 1.57, 28.83], [5.89, 3.89, 29.06], [1.2, 3.05, 28.0], [2.94, 5.43, 49.14], [4.49, 0.6, 47.57], [4.49, 5.22, 48.06], [4.48, 2.37, 47.19], [6.03, 4.7, 46.79], [2.94, 6.32, 45.9], [2.94, 2.87, 46.01], [2.94, 1.02, 45.07], [4.48, 3.28, 44.69], [4.49, 4.9, 43.8], [4.48, 1.42, 43.81], [4.48, 6.53, 42.92], [6.03, 1.82, 42.52], [2.94, 3.44, 41.63], [2.94, 6.93, 41.63], [2.94, 5.07, 40.75], [4.48, 0.36, 40.35], [4.49, 1.98, 39.45], [4.48, 5.47, 39.46], [4.48, 3.6, 38.57], [6.03, 5.86, 38.17], [2.94, 0.51, 37.28], [2.94, 4.0, 37.28], [2.94, 2.14, 36.4], [4.48, 4.4, 36.0], [4.49, 6.02, 35.11], [4.48, 2.54, 35.11], [4.48, 0.68, 34.22], [6.03, 2.94, 33.82], [2.94, 4.55, 32.9], [2.94, 1.05, 32.94], [2.94, 6.19, 32.04], [4.48, 1.46, 31.68], [4.32, 3.21, 31.02], [4.47, 6.61, 30.71], [4.37, 4.78, 29.99], [6.04, 0.04, 29.49], [3.57, 1.59, 28.66], [2.82, 3.97, 28.92], [4.4, 3.15, 28.08]], "relaxed_positions_A": [[0.05, 5.23, 6.86], [6.13, 1.75, 6.86], [4.07, 1.74, 8.1], [2.11, 5.23, 8.1], [0.93, 1.75, 7.93], [5.25, 5.23, 7.93], [4.33, 4.06, 7.87], [1.85, 2.92, 7.87], [1.85, 0.57, 7.87], [4.33, 6.4, 7.87], [0.19, 1.74, 9.22], [6.0, 5.23, 9.22], [3.03, 5.23, 10.31], [3.15, 1.74, 10.31], [0.92, 1.74, 11.48], [5.26, 5.23, 11.49], [4.03, 1.74, 11.5], [2.15, 5.23, 11.5], [1.27, 4.05, 11.49], [4.91, 2.93, 11.49], [4.91, 0.56, 11.49], [1.27, 6.41, 11.49], [3.16, 1.74, 12.69], [3.02, 5.23, 12.69], [6.11, 5.23, 13.79], [0.07, 1.74, 13.79], [4.01, 1.74, 14.98], [2.17, 5.23, 14.98], [0.94, 1.74, 14.98], [5.24, 5.23, 14.98], [4.36, 4.05, 14.98], [1.82, 2.92, 14.98], [1.82, 0.56, 14.98], [4.36, 6.41, 14.98], [0.07, 1.74, 16.17], [6.11, 5.23, 16.17], [3.02, 5.23, 17.26], [3.16, 1.74, 17.26], [0.92, 1.74, 18.45], [5.26, 5.23, 18.45], [4.03, 1.74, 18.45], [2.15, 5.23, 18.45], [1.27, 4.05, 18.45], [4.91, 2.92, 18.45], [4.91, 0.56, 18.45], [1.27, 6.41, 18.45], [3.16, 1.74, 19.64], [3.02, 5.23, 19.64], [6.11, 5.23, 20.74], [0.07, 1.74, 20.74], [4.03, 1.73, 21.9], [2.17, 5.22, 21.95], [0.95, 1.73, 21.92], [5.24, 5.23, 21.93], [4.36, 4.04, 21.95], [1.84, 2.91, 21.94], [1.83, 0.55, 21.89], [4.35, 6.41, 21.93], [0.09, 1.71, 23.12], [6.12, 5.24, 23.12], [2.97, 5.33, 24.26], [3.23, 1.56, 24.13], [0.95, 1.71, 25.42], [5.21, 5.11, 25.37], [4.03, 1.59, 25.37], [2.13, 5.19, 25.48], [1.26, 4.0, 25.34], [4.89, 2.8, 25.39], [4.99, 0.45, 25.45], [1.2, 6.33, 25.64], [3.07, 1.51, 26.48], [3.07, 5.09, 26.62], [6.02, 5.44, 49.07], [1.39, 0.61, 47.49], [1.39, 5.24, 47.99], [1.38, 2.39, 47.11], [2.93, 4.72, 46.72], [6.02, 6.34, 45.83], [6.02, 2.89, 45.94], [6.02, 1.04, 44.99], [1.39, 3.3, 44.61], [1.39, 4.92, 43.73], [1.39, 1.44, 43.73], [1.39, 6.55, 42.85], [2.93, 1.84, 42.44], [6.02, 3.46, 41.55], [6.02, 6.95, 41.56], [6.02, 5.08, 40.67], [1.39, 0.37, 40.27], [1.39, 1.99, 39.38], [1.39, 5.48, 39.38], [1.39, 3.62, 38.5], [2.93, 5.88, 38.1], [6.02, 0.53, 37.21], [6.02, 4.02, 37.21], [6.02, 2.16, 36.32], [1.39, 4.42, 35.92], [1.39, 6.04, 35.03], [1.39, 2.56, 35.04], [1.39, 0.7, 34.15], [2.93, 2.96, 33.75], [6.02, 4.58, 32.86], [6.02, 1.07, 32.86], [6.02, 6.2, 31.96], [1.4, 1.47, 31.6], [1.43, 3.21, 30.92], [1.38, 6.59, 30.64], [1.31, 4.77, 29.88], [2.93, 0.07, 29.42], [0.54, 1.56, 28.77], [5.9, 3.92, 28.98], [1.19, 3.04, 27.94], [2.93, 5.44, 49.07], [4.48, 0.61, 47.49], [4.48, 5.24, 47.99], [4.47, 2.39, 47.11], [6.02, 4.72, 46.72], [2.93, 6.34, 45.83], [2.93, 2.89, 45.94], [2.93, 1.04, 44.99], [4.48, 3.3, 44.61], [4.48, 4.92, 43.73], [4.48, 1.44, 43.73], [4.48, 6.55, 42.85], [6.02, 1.84, 42.44], [2.93, 3.46, 41.55], [2.93, 6.95, 41.56], [2.93, 5.08, 40.67], [4.48, 0.37, 40.27], [4.48, 1.99, 39.38], [4.48, 5.48, 39.38], [4.48, 3.62, 38.5], [6.02, 5.88, 38.1], [2.93, 0.53, 37.21], [2.93, 4.02, 37.21], [2.93, 2.16, 36.32], [4.48, 4.42, 35.92], [4.48, 6.04, 35.03], [4.48, 2.56, 35.04], [4.48, 0.7, 34.15], [6.02, 2.96, 33.75], [2.93, 4.57, 32.85], [2.93, 1.07, 32.87], [2.93, 6.2, 31.97], [4.47, 1.48, 31.61], [4.3, 3.22, 30.95], [4.45, 6.61, 30.64], [4.37, 4.78, 29.92], [6.03, 0.03, 29.42], [3.63, 1.59, 28.69], [2.82, 3.99, 28.82], [4.41, 3.13, 28.04]], "largest_force_eV_per_A": 0.051}, "notes_on_the_results": {"warnings": ["Alone, the slab of CuRhO₂ has states deep in its gap, as a face that isn't fully reconstructed does. Its bare levels, the dipole and the work may therefore be far from a real surface's.", "The joined cell has next to no gap in r²SCAN, so the offsets depend on how the states there are filled.", "The joined cell has rearranged, moving an atom of O in CuRhO₂ by 2.6 Å, and another search could end elsewhere.", "Alone, the slab of CuRhO₂ has rearranged, moving an atom of O by 2.5 Å, much as in the joined cell. Its bare levels are that slab's, and the work is measured against it."]}, "run_times": ["structure search with the learned potential PET-MAD and D3 (152 atoms): 629 s on 16 vCPUs (AMD EPYC).", "r²SCAN+rVV10 potentials and edges of a bulk crystal in our DFT code, 2 runs (4 to 12 atoms): 5 to 7 s each on 16 vCPUs (AMD EPYC).", "HSE06 band edges of a bulk crystal in our DFT code, 2 runs (4 to 12 atoms): 7 to 8 s each on 16 vCPUs (AMD EPYC).", "r²SCAN+rVV10 relaxation of a slab in our DFT code, 3 runs (72 to 152 atoms): 39 to 626 s each on 16 vCPUs (AMD EPYC, Intel Xeon).", "r²SCAN+rVV10 single point of a slab in our DFT code, 3 runs (72 to 152 atoms): 40 to 171 s each on 16 vCPUs (AMD EPYC)."]}